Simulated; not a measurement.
{"property": "energy of slip along a plane", "host": "HfN", "host_structure": "rock-salt", "slip": "slip by 1/2[1 -1 0] on (1 1 0)", "condition": "−3% of normal strain", "series": ["The slip by 1/2[1 -1 0] on (1 1 0) in rock-salt HfN, by normal strain"], "definition": "It's the generalised stacking-fault energy: the excess over the perfect crystal, for each unit of area, as the crystal above a plane slips on that below. Its highest value is the unstable fault energy, and isn't a dislocation's Peierls barrier. On the straight path the atoms and the cell relax only along the normal. Its second half mirrors its first. No atom relaxes along the vector, and the plane keeps its smallest cell, so a lower route may exist. The strain lies along the normal, with the plane's lattice held. Every functional's energy is at r²SCAN's constant normal stress, and counts the work done against that, which is most of the strain's effect, so their agreement on it says little.", "method": "r²SCAN, with plane waves and PAW, in a leaning periodic cell of 28 atoms with no vacuum, and one slip plane in its 22 Å. The learned potential PET-MAD mapped 121 shifts, up to 1.1 Å to either side of the straight path, in the unstrained neutral crystal. It found no route over 4% lower, and r²SCAN's top fell by under 2% when it was shaken and freed sideways. The plane waves faded out smoothly about a cutoff of 510 eV, with Gaussian smearing of 0.2 eV, and energies are taken to zero width. It was relaxed on 10×7×2 k-points, and its energy is on 18×13×2. The DFT code's search for lower electronic states ran on each final structure, and included magnetic ones. PBEsol, RPBE and LDA repeated the highest points as single points on r²SCAN's structures, at 480, 480 and 480 eV. The structures were scaled by 0.995 for PBEsol, 1.011 for RPBE and 0.988 for LDA, which brings the pure host to that functional's own volume. There is no spin–orbit coupling, and no vibration or temperature. Neighbours are listed out to 2.76 Å, or to 1.22 times the nearest one's distance if that is more.", "known_errors": "The energy of slip hasn't been checked against measurements. Cells half as long again moved six curves' tops by 0.3% on average. A search on a wider grid, with about four times the points, found no lower unbroken path for any of 20 curves drawn at random. The effect of strain or of carriers hasn't been checked against measurements.", "geometry_r2SCAN": {"vector_in_the_printed_cells_ang": [3.2, 0.0, 0.0], "its_length_ang": 3.2, "gap_between_the_atomic_planes_ang": 1.552}, "straight_path": {"highest_energy_mJ_per_m2": {"r2SCAN": 2006, "PBEsol": 2132, "RPBE": 1794, "LDA": 2238}, "agreement": "The methods agree on the sign. They span 444, or 22% of their mean size.", "its_share_of_the_vector": 0.38, "steepest_slope_r2SCAN_GPa": 32.2, "curve_r2SCAN": {"share_of_the_vector": [0.083, 0.167, 0.25, 0.333, 0.38, 0.417, 0.5], "energy_mJ_per_m2": [476, 1299, 1815, 1989, 2006, 2004, 2003], "restoring_stress_GPa": [30.53, 26.83, 12.23, 2.7, 0.37, -0.34, 0.0], "expansion_along_the_normal_ang": [0.06, 0.18, 0.29, 0.37, 0.39, 0.4, 0.42], "shortest_distance_across_the_plane_ang": ["Hf–N 2.11", "N–Hf 2.09", "N–Hf 2.10", "N–Hf 2.09", "N–Hf 2.08", "N–Hf 2.08", "Hf–N 2.08"]}, "at_the_highest_point_r2SCAN": {"on_the_coarser_mesh_mJ_per_m2": 2037, "nearest_inequivalent_atoms": [{"element": "Hf", "height_ang": -4.05, "neighbours_ang": "2 N at 2.226, 2 N at 2.238, 2 N at 2.263", "bader_charge_e": 2.0}, {"element": "N", "height_ang": -2.5, "neighbours_ang": "2 Hf at 2.201, 2 Hf at 2.226, 2 Hf at 2.263", "bader_charge_e": -2.02}, {"element": "Hf", "height_ang": -2.49, "neighbours_ang": "2 N at 2.169, 2 N at 2.239, 2 N at 2.263", "bader_charge_e": 2.09}, {"element": "N", "height_ang": -1.02, "neighbours_ang": "1 Hf at 2.083, 2 Hf at 2.169, 2 Hf at 2.263", "bader_charge_e": -1.94}, {"element": "Hf", "height_ang": -0.99, "neighbours_ang": "1 N at 2.083, 2 N at 2.201, 2 N at 2.263", "bader_charge_e": 1.87}, {"element": "N", "height_ang": 1.06, "neighbours_ang": "1 Hf at 2.083, 2 Hf at 2.169, 2 Hf at 2.263", "bader_charge_e": -1.94}], "cell_ang": [[3.2, 0.0, 0.0], [0.0, 4.526, 0.0], [1.216, 0.0, 22.118]], "atoms_ang": ["Hf 1.600 2.263 0.793", "N 1.600 0.000 0.793", "Hf 3.200 0.000 2.348", "N 3.200 2.263 2.340", "Hf 1.600 2.263 3.882", "N 1.600 0.000 3.892", "Hf 3.200 0.000 5.436", "N 3.200 2.263 5.444", "Hf 1.600 2.263 7.008", "N 1.600 0.000 7.002", "Hf 3.200 0.000 8.568", "N 3.200 2.263 8.555", "Hf 1.600 2.263 10.067", "N 1.600 0.000 10.031", "Hf 1.216 0.000 12.079", "N 1.216 2.263 12.115", "Hf 2.816 2.263 13.578", "N 2.816 0.000 13.591", "Hf 1.216 0.000 15.138", "N 1.216 2.263 15.144", "Hf 2.816 2.263 16.710", "N 2.816 0.000 16.703", "Hf 1.216 0.000 18.264", "N 1.216 2.263 18.254", "Hf 2.816 2.263 19.798", "N 2.816 0.000 19.806", "Hf 1.216 0.000 21.353", "N 1.216 2.263 21.354"]}}, "perfect_crystal_r2SCAN": {"space_group": "Fm-3m (225)", "unstrained_cell_to_which_the_indices_refer": {"a_ang": 4.526, "b_ang": 4.526, "c_ang": 4.526, "alpha": 90.0, "beta": 90.0, "gamma": 90.0}, "bulk_modulus_at_fixed_shape_and_sites_GPa": 282, "stress_xx_yy_zz_GPa_tension_positive": [-8.0, -3.7, -16.3], "atoms": [{"element": "Hf", "neighbours_ang": "4 N at 2.229, 2 N at 2.263", "bader_charge_e": 2.01}, {"element": "N", "neighbours_ang": "4 Hf at 2.229, 2 Hf at 2.263", "bader_charge_e": -2.01}]}, "run_times": ["r²SCAN relaxation of the perfect crystal, in the DFT code (2 atoms): 21 s on 8 vCPUs (AMD EPYC).", "a search of paths of slip on the learned potential PET-MAD (16 atoms): 30 s on 16 vCPUs (Intel Xeon).", "r²SCAN single points of the perfect crystal, in the DFT code (28 atoms): 163 s on 8 vCPUs (AMD EPYC).", "r²SCAN relaxations and single points along a slip, in the DFT code, 8 runs (28 atoms): 299 to 934 s each on 16 vCPUs (AMD EPYC, AMD EPYC 9755, Intel Xeon).", "PBEsol search for the perfect crystal's volume, in the DFT code (2 atoms): 9 s on 8 vCPUs (AMD EPYC).", "PBEsol single points on r²SCAN's structures, in the DFT code (28 atoms): 233 s on 16 vCPUs (AMD EPYC).", "RPBE search for the perfect crystal's volume, in the DFT code (2 atoms): 13 s on 8 vCPUs (AMD EPYC).", "RPBE single points on r²SCAN's structures, in the DFT code (28 atoms): 466 s on 16 vCPUs (Intel Xeon).", "LDA search for the perfect crystal's volume, in the DFT code (2 atoms): 7 s on 8 vCPUs (AMD EPYC).", "LDA single points on r²SCAN's structures, in the DFT code (28 atoms): 344 s on 16 vCPUs (AMD EPYC 9755)."]}